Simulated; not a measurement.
{"formula": "C4H12ClP", "space_group": "P6_3mc", "property": "effective masses", "method": {"name": "r²SCAN+rVV10 without spin–orbit coupling or phonons, as the bare bands' conductivity masses, averaged over each edge's carriers at 300 K", "program": "The DFT code and BoltzTraP2 26.3.1"}, "notes": ["A carrier's mass is the harmonic mean over directions.", "The distance to the next band is the least at one k-point, among the states within 0.1 eV of the edge.", "The remaining notes are on the crystal's structure and ground state.", "In a crystal of molecules, the gap in r²SCAN+rVV10 was typically 35 to 45% narrower than by G₀W₀ in our tests."], "caution": "Some of these results are doubtful; see the notes after them.", "values": {"electron_mass_mₑ": 0.62, "electron_masses_by_direction_mₑ": {"in the ab plane": 0.6, "along c": 0.66}, "electron_density_of_states_mass_mₑ": 0.6, "effective_density_of_conduction_states_at_300_K_per_cm3": 1.2e+19, "conduction_bottom_at": "Γ", "distance_to_the_next_conduction_band_eV": 0.48, "hole_mass_mₑ": 18, "hole_masses_by_direction_mₑ": {"in the ab plane": 44, "along c": 8.2}, "hole_density_of_states_mass_mₑ": 25, "effective_density_of_valence_states_at_300_K_per_cm3": 3e+21, "valence_top_at": "K", "distance_to_the_next_valence_band_eV": 0.0}, "structure": {"cell": {"a": 6.825, "c": 9.182}, "sites": [["C", "2b", "1/3", "2/3", 0], ["C", "6c", 0.1905, 0.8095, 0.257], ["H", "6c", 0.191, 0.809, 0.376], ["H", "6c", 0.4204, 0.5796, 0.9606], ["H", "12d", 0.0177, 0.3, 0.2152], ["P", "2b", "1/3", "2/3", 0.1948], ["Cl", "2b", "1/3", "2/3", 0.6054]], "relaxed_in": "r²SCAN+rVV10", "starting_structure": "a guess, made by putting other elements into another crystal's structure, and relaxing or resizing it with learned potentials"}, "ground_state": {"method": "r²SCAN+rVV10", "program": "dft", "energy_above_hull_meV_per_atom": 0, "magnetic_order": "none"}, "notes_on_the_results": {"notes": ["Two bands meet at the valence top, to within 5 meV."], "on_the_method": {"known_error": "We have no test on crystals of molecules or on bands as narrow as its holes', whose masses depend strongly on the functional, and whose real carriers often hop as small polarons."}}, "run_times": {"this_property": ["r²SCAN+rVV10 single point with band energies, 5 runs (36 atoms, 48 k-points): from 11 s (bands at 21 k-points) to 42 s (bands at 320 k-points) on 16 vCPUs (Intel Xeon), summing to 2.0 min.", "BoltzTraP2, band interpolation and Boltzmann transport (36 atoms, 8 bands, 87 irreducible k-points): 7 s on 4 vCPUs (Intel Xeon).", "Together these used 32 vCPU-minutes."]}}